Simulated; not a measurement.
{"formula": "Y4Mg7Ge6", "space_group": "C2/m", "property": "orbital make-up of the electronic states", "method": {"name": "r²SCAN, with Löwdin's projections of the states", "program": "our DFT code", "known_error": "In our tests on 61 crystals, our DFT code and VASP agreed within 0.05 eV on a centre and 1 point on a share nine times in ten, but another choice of orbitals often changes a share by 10 to 60% of itself, and typically moves a centre by 0.1 eV, or by 0.3 for an early metal's d and 0.7 for a metal's p."}, "notes": ["Our DFT code projects the states on free atoms' orbitals, made orthogonal by Löwdin's method, and our own script averages over energy, so counts and shares are approximate.", "A shell's centre is the mean energy of the middle 80% of its filled states, over all its element's atoms, and its marks are the means around their 10% and 90% points. Its count includes its share of the bonds, so a formally empty shell has one too.", "Energies are from the Fermi level, and states are counted down to −17 eV. A shell may have gaps between its marks, so its centre is a mean and needn't be a level. Weight in a distant band can pull a mark far out, and the centre too.", "Densities of states are of both spins, and are converged to about 5%, except beside narrow peaks and in dips. Those at the Fermi level are averaged over about 0.1 eV, so beside a steep edge they take in its tail.", "The rest of the states lies in shells that aren't named, such as most elements' outer s, or in no orbital, as between the atoms. Most metals' empty p shells aren't projected on, so their neighbours' counts and shares take in part of that weight.", "The d shell of Y is wide enough to take in part of the neighbours' states, so its weight in the filled states and at the Fermi level can be too high."], "caution": "The crystal's structure or ground state is in some doubt; see the notes after the results.", "values": {"filled_shells": {"Y 4d": {"electrons_per_atom": 2.2, "centre_eV": -2.51, "lower_mark_eV": -7.2, "upper_mark_eV": -0.4}, "Ge 4s": {"electrons_per_atom": 1.5, "centre_eV": -9.0, "lower_mark_eV": -9.8, "upper_mark_eV": -6.2}, "Ge 4p": {"electrons_per_atom": 3.9, "centre_eV": -2.7, "lower_mark_eV": -4.7, "upper_mark_eV": -1.3}}, "states_at_the_fermi_level_per_eV_per_atom": 0.31, "mean_states_per_eV_per_atom_in_ranges_from_the_fermi_level": {"−1.5 to 0 eV": 0.24, "−0.3 to 0 eV": 0.27, "0 to 0.3 eV": 0.33, "0 to 1.5 eV": 0.42}, "shares_at_the_fermi_level_percent": {"Y 4d": 62, "Ge 4p": 16, "Ge 4s": 2, "the rest": 20}, "states_at_the_fermi_level_per_eV_per_atom_of_its_element": {"Y 4d": 0.82, "Ge 4s": 0.014, "Ge 4p": 0.14}}, "structure": {"cell": {"a": 16.334, "b": 4.337, "c": 12.309, "beta": 122.06}, "sites": [["Y", "4i", 0.1314, 0, 0.3395], ["Y", "4i", 0.2326, 0, 0.1126], ["Mg", "2a", 0, 0, 0], ["Mg", "4i", 0.19, 0, 0.6517], ["Mg", "4i", 0.4365, 0, 0.1014], ["Mg", "4i", 0.4585, 0, 0.3598], ["Ge", "4i", 0.112, 0, 0.8149], ["Ge", "4i", 0.3515, 0, 0.482], ["Ge", "4i", 0.3774, 0, 0.8443]], "relaxed_in": "r²SCAN", "starting_structure": "a guess, made by putting other elements into another crystal's structure, and relaxing or resizing it with learned potentials"}, "ground_state": {"method": "r²SCAN", "program": "our DFT code", "energy_above_hull_meV_per_atom": 32, "magnetic_order": "ferromagnetic", "kind_of_order_is_decided_in_this_method": false}, "notes_on_the_results": {"notes": ["Within 1.5 eV of the Fermi level the density of states, per eV and atom and averaged over about 0.1 eV, is highest (0.63) at the upper end of that range. Within 1.5 eV of the Fermi level it is lowest (0.13) at −0.55 eV.", "The remaining notes are on the crystal's structure and ground state.", "The magnetic order is undecided, since the lowest states are too close to rank with confidence. DFT often gives a metal weak moments that the real one lacks, so this one's may not be real."]}, "run_times": {"this_property": ["Our DFT code, r²SCAN single point with density of states (17 atoms, 9×9×9 k-mesh, 16×16×16 k-mesh for the density of states, spin-polarised): 11 min on 16 vCPUs (AMD EPYC).", "Our DFT code, r²SCAN single point with density of states (17 atoms, 13×13×13 k-mesh, 16×16×16 k-mesh for the density of states, spin-polarised): 9.6 min on 32 vCPUs (AMD EPYC).", "Together these used 8.0 vCPU-hours."]}}